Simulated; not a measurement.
{"material": "Fddd TiSi₂(010) on C2/c Li₃TaO₄(001)", "family": "metals on semiconductors and insulators", "design": {"substrate": "Li3TaO4", "film": "TiSi2", "fit": 1}, "method": "One abrupt interface between two stoichiometric slabs in vacuum, at 0 K, with the film strained to the substrate. Indices are on the axes of each space group's standard setting. Each crystal was relaxed beforehand in r²SCAN+rVV10 in VASP. The learned potential PET-MAD ranked its faces and endings, and with D3 chose the arrangement, and but for magnetic metals and some other magnets set the film's thinning and inner displacements and each slab's far face, which DFT holds as they are. r²SCAN+rVV10 in our DFT code (PAW, 480 eV, dipole correction) relaxed up to 6 Å on each side of the interface, and the same atoms of each slab alone, for up to three pairs of endings. The values are those of the pair with the highest work of separation less the cost of its two cuts, which is the potential's less what the bare slabs gain in DFT. Band edges are those of the unstrained bulk crystals in HSE06, plus any spin–orbit shift from r²SCAN in VASP, lined up by the atoms' potentials in each slab's middle, and followed to the interface along any field there.", "check_against_measurements": {"summary": "The barriers were compared with published measurements on 249 pairs, whatever face was measured and with a pair's two barriers related by its measured gap, and were 0.45 eV off for electrons and 0.53 for holes (root mean square), with the largest misses on wide gaps. Their differences between two substrates under one metal beat predicting none, though for electrons only narrowly without the gaps of over 5 eV, but those between two metals on one substrate didn't: they were 0.44 eV off against 0.38, though 70% of those measured at 0.2 eV or more had the right sign. The works were compared with those of 62 pairs, mostly from liquid drops on ceramics or glass and then raised by 28% (the median by which the solid metals' calculated surface energies exceed their liquids' measured surface tensions), and were 0.76 J/m² too high on average, most of all on nitrides, SiC and diamond, and their differences were worse than predicting none (1.04 against 0.54 J/m²). The dipole is unchecked. Where two metals' barriers were calculated to differ by 0.65 eV or more, the measured difference was typically a third of that, so a ranking of metals is the calculation's, and may not hold in real contacts. The 25 electron barriers that were calculated at 0.6 eV or less, with 1.5 eV or more for holes, were 0.5 eV too low on average. About a fifth of the library was added after this comparison: most of its magnets, ordered alloys and semimetals, every crystal of over 24 atoms, and those with Pr, Nd or a noble gas. Eleven electron barriers with those metals, seven of them Cr's, were then 0.77 eV off, or 0.43 without Cr on BN, which was 2.2 eV too low. Three more were stopped unfinished.", "properties": {"electron barrier": {"bar": "missed, with an error in a change of substrate of 0.63 eV, against a bar of 0.40 and 1.31 for predicting no change", "least_change_taken_as_resolved": "0.65 eV"}, "hole barrier": {"bar": "missed, with an error in a change of substrate of 0.80 eV, against a bar of 0.40 and 1.71 for predicting no change", "least_change_taken_as_resolved": "0.8 eV"}}, "failed": {"a barrier's change between two metals on one substrate": "an error of 0.44 eV, against a bar of 0.40 and 0.38 for predicting no change", "work of separation": "an error in a change of 1.04 J/m², against a bar of 0.45 and 0.54 for predicting no change"}}, "known_limit": "Against measurements of liquid metals on crystals with a gap, this method's works of separation did worse than predicting no change. They are those of ideal, clean faces, and can be many times the measured ones, above all on diamond, SiC and nitrides.", "warnings": ["Only those faces of Li₃TaO₄ that have small cells were tried, so it may have one of lower energy.", "Nothing tests how far the two crystals would react in time, or whether this interface could be grown. Other faces, endings or oxygen contents can give very different values."], "caution": "Some of these results are doubtful; see the notes after them.", "substrate": {"formula": "Li3TaO4", "space_group": "C2/c", "lattice_lengths_A": [8.431, 8.459, 9.246], "face": "(001)", "cells_in_the_ending": 1, "outer_planes_before_relaxing": "Li₃TaO₄, Li₃TaO₄ at 2.2 Å", "on_the_relaxed_bare_face": "each element's outermost atom lies at a depth of 0.0 Å for O, 0.2 Å for Li and 0.5 Å for Ta", "hse06_gap_eV": 6.16, "r2scan_rvv10_gap_without_spin_orbit_coupling_eV": 5.12, "spin_orbit_coupling_included": true, "bare_ionisation_energy_eV": 7.65, "bare_electron_affinity_eV": 1.5}, "film": {"formula": "TiSi2", "space_group": "Fddd", "lattice_lengths_A": [4.777, 8.226, 8.508], "face": "(010)", "cells_in_the_ending": 1, "outer_planes_before_relaxing": "Si, Ti at 0.7 Å, Si at 1.4 Å, Si at 2.1 Å", "on_the_relaxed_bare_face": "each element's outermost atom lies at a depth of 0.0 Å for Si and 0.6 Å for Ti", "note": "The lattice lengths are the unstrained crystal's, and the bare levels the strained film's.", "bare_work_function_eV": 4.56}, "fit": "5 cells of TiSi₂(010) on 3 of Li₃TaO₄(001), with [30-1] along [010], in 107.0 Å² and 330 atoms; the film is strained by +4.3% and +1.0% in the plane and −0.4% along its normal", "values": {"electron_barrier_eV": 1.79, "hole_barrier_eV": 4.37, "work_of_separation_J_per_m2": 1.03, "shortest_distance_across_A": 1.91, "interface_dipole_eV": 1.28}, "standard_errors": {}, "definitions": {"electron_barrier_eV": "The substrate's conduction edge less the Fermi level.", "hole_barrier_eV": "The Fermi level less the substrate's valence edge.", "work_of_separation_J_per_m2": "The energy to part the interface into two relaxed slabs, with the film still strained.", "shortest_distance_across_A": "The shortest distance between an atom of the substrate and one of the film.", "interface_dipole_eV": "How far joining raises the film's levels against the substrate's, from where a common vacuum level puts them."}, "search": ["the learned potential PET-MAD, with D3's dispersion, relaxed 32 placings of 2 pairs of endings, and has a work of separation of 1.20 J/m² for this one", "Li₃TaO₄ ends, before relaxing and in one cell of its face, in Li₃TaO₄, Li₃TaO₄ at 2.2 Å", "TiSi₂ ends, before relaxing and in one cell of its face, in Si, Ti at 0.7 Å, Si at 1.4 Å, Si at 2.1 Å"], "other_endings": ["in the same DFT with Li₃TaO₄ ending in Li₃TaO₄, Li₃TaO₄ at 2.1 Å, which ranks 0.09 J/m² behind: electron barrier 1.93 eV, hole barrier 4.22 eV, dipole +1.11 eV and work of separation 0.94 J/m², with a bare ionisation energy of 7.68 eV for Li₃TaO₄ and Ti–O nearest across (its joined cell's furthest atom, of Si, moved 1.43 Å; less sure, for a rearranged joined cell and the start of a reaction or of mixing)"], "bonding": "shortest distance across 1.91 Å (Ti–O, the film's atom first); contacts within 1.17 times their covalent radii and 0.7 Å of both atoms' shortest: Ti–O 3.7 per nm² at 1.91–2.05 Å, Si–Li 0.9 per nm² at 2.78 Å, Si–Ta 2.8 per nm² at 2.82–2.94 Å, Ti–Li 0.9 per nm² at 3.31 Å", "structure": {"cell_A": [[-5.991, 5.971, 0.0], [-5.932, -11.943, 0.0], [0.0, 0.0, 46.08]], "symbols": "Li O O Li Ta O Li O O Li O Ta Li O O Li Li O O Li Ta O Li O O Li O Ta Li O O Li Li O O Li Ta O Li O O Li O Ta Li O O Li Li O O Li Ta O Li O O Li O Ta Li O O Li Li O O Li Ta O Li O O Li O Ta Li O O Li Li O O Li Ta O Li O O Li O Ta Li O O Li Li O O Li Ta O Li O O Li O Ta Li O O Li Li O O Li Ta O Li O O Li O Ta Li O O Li Li O O Li Ta O Li O O Li O Ta Li O O Li Li O O Li Ta O Li O O Li O Ta Li O O Li Li O O Li Ta O Li O O Li O Ta Li O O Li Li O O Li Ta O Li O O Li O Ta Li O O Li Li O O Li Ta O Li O O Li O Ta Li O O Li Li O O Li Ta O Li O O Li O Ta Li O O Li Li O O Li Ta O Li O O Li O Ta Li O O Li Si Ti Si Si Ti Si Si Ti Si Si Ti Si Si Ti Si Si Ti Si Si Ti Si Si Ti Si Si Ti Si Si Ti Si Si Ti Si Si Ti Si Si Ti Si Si Ti Si Si Ti Si Si Ti Si Si Ti Si Si Ti Si Si Ti Si Si Ti Si Si Ti Si Si Ti Si Si Ti Si Si Ti Si Si Ti Si Si Ti Si Si Ti Si Si Ti Si Si Ti Si Si Ti Si", "substrate_atoms": 240, "positions_from_the_learned_potential_A": [[-5.06, -3.9, 7.01], [-3.44, -5.0, 6.85], [-6.92, 3.64, 6.81], [-5.62, -0.86, 7.09], [-2.01, -3.83, 7.28], [-6.67, 0.81, 7.22], [-2.3, -0.76, 7.06], [-3.63, -2.31, 7.3], [-2.24, -3.65, 9.17], [-3.81, -5.23, 9.14], [-5.2, -0.83, 9.15], [-3.94, -2.21, 9.19], [-6.42, 0.72, 9.24], [-5.11, -3.68, 9.29], [-2.32, -0.83, 9.33], [-6.75, 3.75, 9.38], [-2.25, -3.71, 11.23], [-3.61, -2.15, 11.19], [-6.78, 0.67, 11.23], [-5.19, -3.97, 11.28], [-2.24, -0.54, 11.29], [-3.64, -5.27, 11.35], [-5.23, -0.65, 11.4], [-6.8, 3.83, 11.39], [-2.15, -0.84, 13.25], [-3.72, -2.32, 13.26], [-5.28, -3.67, 13.29], [-6.73, 3.53, 13.34], [-3.72, -4.97, 13.35], [-2.16, -3.67, 13.4], [-5.31, -0.83, 13.44], [-6.71, 0.73, 13.44], [-2.22, -0.75, 15.3], [-6.64, 3.83, 15.31], [-3.77, -5.29, 15.35], [-2.48, -3.72, 15.4], [-5.02, -0.74, 15.41], [-3.78, -2.16, 15.45], [-5.12, -3.73, 15.49], [-6.62, 0.67, 15.5], [-5.32, -0.66, 17.37], [-6.82, 3.74, 17.38], [-2.17, -3.8, 17.41], [-6.92, 0.75, 17.46], [-3.47, -2.25, 17.46], [-2.18, -0.68, 17.51], [-5.29, -3.82, 17.56], [-3.73, -5.22, 17.56], [-5.23, -0.73, 19.42], [-6.63, 0.83, 19.42], [-3.79, -2.29, 19.47], [-2.23, -1.0, 19.51], [-5.21, -3.53, 19.52], [-6.66, 3.68, 19.57], [-2.23, -3.64, 19.6], [-3.79, -5.12, 19.61], [-5.12, -3.83, 21.49], [-6.71, 0.66, 21.42], [-2.3, -0.7, 21.53], [-3.71, -5.4, 21.57], [-6.73, 3.95, 21.57], [-5.15, -0.68, 21.63], [-2.31, -3.82, 21.72], [-3.69, -2.26, 21.63], [-5.24, -3.83, 23.51], [-3.6, -5.17, 23.55], [-6.76, 3.64, 23.61], [-5.43, -0.72, 23.64], [-1.98, -3.76, 23.7], [-6.74, 0.79, 23.8], [-2.13, -0.81, 23.52], [-3.57, -2.28, 23.79], [-2.35, -3.71, 25.62], [-3.82, -5.24, 25.66], [-5.32, -1.03, 25.59], [-4.05, -2.38, 25.67], [-6.74, 0.24, 25.72], [-5.27, -3.81, 25.55], [-2.8, -1.19, 26.67], [-6.91, 3.54, 26.4], [-5.08, 2.08, 7.01], [-3.46, 0.97, 6.85], [-6.88, -8.31, 6.81], [-5.64, 5.12, 7.09], [-7.96, -9.8, 7.28], [-6.63, -11.13, 7.22], [-8.25, -6.73, 7.06], [-9.58, -8.28, 7.3], [-8.19, -9.62, 9.17], [-3.83, 0.74, 9.14], [-5.22, 5.15, 9.15], [-3.96, 3.76, 9.19], [-6.38, -11.23, 9.24], [-5.13, 2.29, 9.29], [-8.28, -6.8, 9.33], [-6.71, -8.19, 9.38], [-2.27, 2.26, 11.23], [-9.56, -8.12, 11.19], [-0.8, 0.67, 11.23], [-5.21, 2.0, 11.28], [-8.19, -6.51, 11.29], [-3.66, 0.7, 11.35], [-11.18, -6.62, 11.4], [-6.76, -8.11, 11.39], [-8.11, -6.82, 13.25], [-3.74, 3.65, 13.26], [-5.3, 2.3, 13.29], [-6.69, -8.41, 13.34], [-3.74, 1.01, 13.35], [-8.11, -9.64, 13.4], [-5.33, 5.15, 13.44], [-0.74, 0.73, 13.44], [-8.17, -6.72, 15.3], [-6.61, -8.11, 15.31], [-3.79, 0.68, 15.35], [-2.5, 2.25, 15.4], [-10.97, -6.72, 15.41], [-9.73, -8.14, 15.45], [-5.14, 2.24, 15.49], [-6.58, -11.27, 15.5], [-5.34, 5.31, 17.37], [-6.78, -8.2, 17.38], [-2.19, 2.17, 17.41], [-0.95, 0.75, 17.46], [-9.42, -8.22, 17.46], [-8.13, -6.65, 17.51], [-5.31, 2.15, 17.56], [-3.75, 0.76, 17.56], [-11.18, -6.7, 19.42], [-6.59, -11.11, 19.42], [-3.81, 3.68, 19.47], [-8.18, -6.97, 19.51], [-5.23, 2.44, 19.52], [-6.62, -8.26, 19.57], [-8.18, -9.61, 19.6], [-3.81, 0.85, 19.61], [-5.16, 2.13, 21.49], [-0.75, 0.65, 21.42], [-8.27, -6.66, 21.56], [-3.73, 0.55, 21.56], [-6.7, -8.04, 21.58], [-11.11, -6.65, 21.65], [-2.34, 2.14, 21.72], [-9.64, -8.22, 21.64], [-5.2, 2.24, 23.45], [-3.66, 0.79, 23.54], [-6.74, -8.36, 23.62], [-5.5, 5.21, 23.66], [-8.01, -9.79, 23.72], [-0.83, 0.75, 23.82], [-7.92, -6.73, 23.56], [-3.73, 3.58, 23.8], [-2.43, 2.29, 25.64], [-3.47, 0.68, 26.28], [-10.88, -6.57, 25.53], [-9.59, -7.88, 25.67], [-6.15, -11.15, 25.73], [-4.93, 3.02, 26.81], [-8.13, -6.69, 25.54], [-6.66, -8.08, 25.79], [-5.04, -9.87, 7.01], [-9.41, -5.0, 6.85], [-6.9, -2.34, 6.81], [-5.6, -6.83, 7.09], [-7.98, -3.83, 7.28], [-6.65, -5.16, 7.22], [-8.27, -0.76, 7.06], [-9.6, -2.31, 7.3], [-8.21, -3.65, 9.17], [-9.78, -5.23, 9.14], [-5.18, -6.8, 9.15], [-9.91, -2.21, 9.19], [-6.4, -5.26, 9.24], [-5.09, -9.65, 9.29], [-8.3, -0.83, 9.33], [-6.73, -2.22, 9.38], [-8.22, -3.71, 11.23], [-9.58, -2.15, 11.19], [-6.76, -5.3, 11.23], [-5.17, -9.94, 11.28], [-8.21, -0.54, 11.29], [-9.61, -5.27, 11.35], [-5.21, -6.62, 11.4], [-6.78, -2.14, 11.39], [-8.12, -0.84, 13.25], [-9.69, -2.32, 13.26], [-5.26, -9.65, 13.29], [-6.71, -2.44, 13.34], [-9.69, -4.97, 13.35], [-8.13, -3.67, 13.4], [-5.29, -6.8, 13.44], [-6.69, -5.24, 13.44], [-8.19, -0.75, 15.3], [-6.62, -2.14, 15.31], [-9.74, -5.29, 15.35], [-8.45, -3.72, 15.4], [-5.0, -6.72, 15.41], [-9.75, -2.16, 15.45], [-5.1, -9.71, 15.49], [-6.6, -5.3, 15.5], [-5.3, -6.64, 17.37], [-6.8, -2.23, 17.38], [-8.14, -3.8, 17.41], [-6.9, -5.22, 17.46], [-9.44, -2.25, 17.46], [-8.15, -0.68, 17.51], [-5.27, -9.8, 17.56], [-9.7, -5.22, 17.56], [-5.21, -6.7, 19.42], [-6.61, -5.14, 19.42], [-9.76, -2.29, 19.47], [-8.2, -1.0, 19.51], [-5.19, -9.5, 19.52], [-6.64, -2.29, 19.57], [-8.2, -3.64, 19.6], [-9.76, -5.12, 19.61], [-5.14, -9.79, 21.48], [-6.68, -5.34, 21.48], [-8.28, -0.68, 21.51], [-9.7, -5.41, 21.57], [-6.7, -1.97, 21.55], [-5.1, -6.67, 21.65], [-8.34, -3.76, 21.65], [-9.65, -2.21, 21.5], [-5.18, -9.64, 23.43], [-9.65, -5.02, 23.51], [-6.84, -2.26, 23.53], [-5.25, -6.86, 23.64], [-8.02, -3.7, 23.6], [-6.78, -5.12, 23.59], [-8.11, -0.76, 23.5], [-9.65, -2.26, 23.94], [-8.3, -3.64, 25.58], [-9.49, -5.19, 25.57], [-5.1, -6.81, 25.71], [-9.76, -2.15, 25.91], [-6.5, -5.41, 25.5], [-5.14, -9.52, 26.35], [-8.34, -0.8, 26.35], [-6.76, -2.42, 25.85], [-10.87, -4.52, 39.27], [-8.41, -6.91, 38.71], [-8.91, -4.47, 37.88], [-10.8, -6.3, 37.56], [-5.4, -9.86, 36.72], [-8.38, -6.89, 36.01], [-9.01, -4.49, 35.39], [-10.79, -6.28, 34.75], [-5.4, -9.87, 34.0], [-8.4, -6.88, 33.41], [-9.0, -4.48, 32.64], [-10.8, -6.28, 31.97], [-5.4, -9.87, 31.38], [-8.39, -6.88, 30.73], [-7.73, -9.27, 29.76], [-10.61, -6.22, 29.47], [-5.37, -9.85, 28.4], [-8.13, -7.34, 28.24], [-2.52, -2.13, 39.27], [-6.05, 1.45, 38.71], [-6.55, 3.89, 37.88], [-2.45, -3.91, 37.56], [-3.04, -1.5, 36.72], [-6.02, 1.47, 36.01], [-6.64, 3.87, 35.39], [-2.44, -3.89, 34.75], [-3.04, -1.51, 34.0], [-6.04, 1.48, 33.41], [-6.64, 3.87, 32.62], [-2.42, -3.9, 31.94], [-3.04, -1.51, 31.41], [-6.03, 1.49, 30.66], [-5.44, -0.98, 29.91], [-2.36, -3.93, 29.41], [-3.05, -1.49, 28.56], [-5.56, 0.69, 28.24], [-3.73, 2.64, 39.27], [-1.27, 0.26, 38.71], [-7.7, -9.25, 37.88], [-3.66, 0.86, 37.56], [-4.25, 3.28, 36.72], [-1.24, 0.28, 36.01], [-7.8, -9.27, 35.39], [-3.65, 0.88, 34.75], [-4.25, 3.27, 34.0], [-1.26, 0.29, 33.41], [-7.8, -9.27, 32.6], [-3.67, 0.88, 31.99], [-4.26, 3.27, 31.41], [-1.27, 0.31, 30.71], [-6.69, 3.86, 29.83], [-3.53, 0.94, 29.48], [-4.34, 3.23, 28.59], [-0.69, -0.19, 28.27], [-6.09, -5.72, 39.27], [-9.62, -2.13, 38.71], [-4.13, -5.66, 37.88], [-6.02, -7.49, 37.56], [-6.61, -5.08, 36.72], [-9.59, -2.11, 36.01], [-4.22, -5.69, 35.39], [-6.01, -7.48, 34.75], [-6.61, -5.09, 34.0], [-9.61, -2.1, 33.41], [-4.21, -5.68, 32.63], [-6.0, -7.48, 31.98], [-6.59, -5.1, 31.42], [-9.6, -2.11, 30.79], [-8.96, -4.52, 29.9], [-5.88, -7.51, 29.44], [-6.61, -5.16, 28.74], [-9.19, -2.64, 28.45], [-7.3, -0.94, 39.27], [-4.84, -3.33, 38.71], [-5.34, -0.89, 37.88], [-7.23, -2.72, 37.56], [-7.82, -0.3, 36.72], [-4.81, -3.31, 36.01], [-5.43, -0.91, 35.39], [-7.22, -2.7, 34.75], [-7.82, -0.31, 34.0], [-4.83, -3.3, 33.41], [-5.43, -0.91, 32.64], [-7.22, -2.7, 31.98], [-7.81, -0.32, 31.38], [-4.81, -3.31, 30.74], [-4.18, -5.73, 29.78], [-7.03, -2.71, 29.42], [-7.93, -0.44, 28.41], [-4.5, -3.67, 28.26]], "relaxed_positions_A": [[-5.06, -3.9, 7.01], [-3.44, -5.0, 6.85], [-6.92, 3.64, 6.81], [-5.62, -0.86, 7.09], [-2.01, -3.83, 7.28], [-6.67, 0.81, 7.22], [-2.3, -0.76, 7.06], [-3.63, -2.31, 7.3], [-2.24, -3.65, 9.17], [-3.81, -5.23, 9.14], [-5.2, -0.83, 9.15], [-3.94, -2.21, 9.19], [-6.42, 0.72, 9.24], [-5.11, -3.68, 9.29], [-2.32, -0.83, 9.33], [-6.75, 3.75, 9.38], [-2.25, -3.71, 11.23], [-3.61, -2.15, 11.19], [-6.78, 0.67, 11.23], [-5.19, -3.97, 11.28], [-2.24, -0.54, 11.29], [-3.64, -5.27, 11.35], [-5.23, -0.65, 11.4], [-6.8, 3.83, 11.39], [-2.15, -0.84, 13.25], [-3.72, -2.32, 13.26], [-5.28, -3.67, 13.29], [-6.73, 3.53, 13.34], [-3.72, -4.97, 13.35], [-2.16, -3.67, 13.4], [-5.31, -0.83, 13.44], [-6.71, 0.73, 13.44], [-2.22, -0.75, 15.3], [-6.64, 3.83, 15.31], [-3.77, -5.29, 15.35], [-2.48, -3.72, 15.4], [-5.02, -0.74, 15.41], [-3.78, -2.16, 15.45], [-5.12, -3.73, 15.49], [-6.62, 0.67, 15.5], [-5.32, -0.66, 17.37], [-6.82, 3.74, 17.38], [-2.17, -3.8, 17.41], [-6.92, 0.75, 17.46], [-3.47, -2.25, 17.46], [-2.18, -0.68, 17.51], [-5.29, -3.82, 17.56], [-3.73, -5.22, 17.56], [-5.23, -0.73, 19.42], [-6.63, 0.83, 19.42], [-3.79, -2.29, 19.47], [-2.23, -1.0, 19.51], [-5.21, -3.53, 19.52], [-6.66, 3.68, 19.57], [-2.23, -3.64, 19.6], [-3.79, -5.12, 19.61], [-5.13, -3.83, 21.49], [-6.72, 0.68, 21.49], [-2.3, -0.7, 21.53], [-3.71, -5.4, 21.58], [-6.73, 3.95, 21.59], [-5.15, -0.68, 21.62], [-2.31, -3.82, 21.72], [-3.71, -2.27, 21.69], [-5.23, -3.83, 23.56], [-3.6, -5.18, 23.55], [-6.76, 3.64, 23.6], [-5.47, -0.73, 23.65], [-2.0, -3.74, 23.74], [-6.77, 0.79, 23.78], [-2.14, -0.81, 23.56], [-3.57, -2.29, 23.8], [-2.35, -3.72, 25.64], [-3.84, -5.24, 25.75], [-5.43, -1.07, 25.59], [-4.09, -2.33, 25.7], [-6.8, 0.25, 25.78], [-5.27, -3.82, 25.55], [-2.89, -1.18, 26.72], [-6.98, 3.4, 26.64], [-5.08, 2.08, 7.01], [-3.46, 0.97, 6.85], [-6.88, -8.31, 6.81], [-5.64, 5.12, 7.09], [-7.96, -9.8, 7.28], [-6.63, -11.13, 7.22], [-8.25, -6.73, 7.06], [-9.58, -8.28, 7.3], [-8.19, -9.62, 9.17], [-3.83, 0.74, 9.14], [-5.22, 5.15, 9.15], [-3.96, 3.76, 9.19], [-6.38, -11.23, 9.24], [-5.13, 2.29, 9.29], [-8.28, -6.8, 9.33], [-6.71, -8.19, 9.38], [-2.27, 2.26, 11.23], [-9.56, -8.12, 11.19], [-0.8, 0.67, 11.23], [-5.21, 2.0, 11.28], [-8.19, -6.51, 11.29], [-3.66, 0.7, 11.35], [-11.18, -6.62, 11.4], [-6.76, -8.11, 11.39], [-8.11, -6.82, 13.25], [-3.74, 3.65, 13.26], [-5.3, 2.3, 13.29], [-6.69, -8.41, 13.34], [-3.74, 1.01, 13.35], [-8.11, -9.64, 13.4], [-5.33, 5.15, 13.44], [-0.74, 0.73, 13.44], [-8.17, -6.72, 15.3], [-6.61, -8.11, 15.31], [-3.79, 0.68, 15.35], [-2.5, 2.25, 15.4], [-10.97, -6.72, 15.41], [-9.73, -8.14, 15.45], [-5.14, 2.24, 15.49], [-6.58, -11.27, 15.5], [-5.34, 5.31, 17.37], [-6.78, -8.2, 17.38], [-2.19, 2.17, 17.41], [-0.95, 0.75, 17.46], [-9.42, -8.22, 17.46], [-8.13, -6.65, 17.51], [-5.31, 2.15, 17.56], [-3.75, 0.76, 17.56], [-11.18, -6.7, 19.42], [-6.59, -11.11, 19.42], [-3.81, 3.68, 19.47], [-8.18, -6.97, 19.51], [-5.23, 2.44, 19.52], [-6.62, -8.26, 19.57], [-8.18, -9.61, 19.6], [-3.81, 0.85, 19.61], [-5.16, 2.14, 21.48], [-0.76, 0.67, 21.48], [-8.27, -6.66, 21.56], [-3.72, 0.55, 21.58], [-6.71, -8.04, 21.61], [-11.12, -6.65, 21.65], [-2.34, 2.14, 21.73], [-9.66, -8.24, 21.7], [-5.2, 2.24, 23.47], [-3.66, 0.79, 23.54], [-6.74, -8.37, 23.61], [-5.5, 5.21, 23.7], [-8.01, -9.78, 23.76], [-0.84, 0.76, 23.83], [-7.93, -6.73, 23.61], [-3.73, 3.55, 23.84], [-2.36, 2.32, 25.68], [-3.3, 0.81, 26.55], [-10.86, -6.53, 25.57], [-9.62, -7.88, 25.74], [-6.15, -11.13, 25.81], [-4.91, 2.96, 26.84], [-8.11, -6.73, 25.55], [-6.68, -8.09, 25.91], [-5.04, -9.87, 7.01], [-9.41, -5.0, 6.85], [-6.9, -2.34, 6.81], [-5.6, -6.83, 7.09], [-7.98, -3.83, 7.28], [-6.65, -5.16, 7.22], [-8.27, -0.76, 7.06], [-9.6, -2.31, 7.3], [-8.21, -3.65, 9.17], [-9.78, -5.23, 9.14], [-5.18, -6.8, 9.15], [-9.91, -2.21, 9.19], [-6.4, -5.26, 9.24], [-5.09, -9.65, 9.29], [-8.3, -0.83, 9.33], [-6.73, -2.22, 9.38], [-8.22, -3.71, 11.23], [-9.58, -2.15, 11.19], [-6.76, -5.3, 11.23], [-5.17, -9.94, 11.28], [-8.21, -0.54, 11.29], [-9.61, -5.27, 11.35], [-5.21, -6.62, 11.4], [-6.78, -2.14, 11.39], [-8.12, -0.84, 13.25], [-9.69, -2.32, 13.26], [-5.26, -9.65, 13.29], [-6.71, -2.44, 13.34], [-9.69, -4.97, 13.35], [-8.13, -3.67, 13.4], [-5.29, -6.8, 13.44], [-6.69, -5.24, 13.44], [-8.19, -0.75, 15.3], [-6.62, -2.14, 15.31], [-9.74, -5.29, 15.35], [-8.45, -3.72, 15.4], [-5.0, -6.72, 15.41], [-9.75, -2.16, 15.45], [-5.1, -9.71, 15.49], [-6.6, -5.3, 15.5], [-5.3, -6.64, 17.37], [-6.8, -2.23, 17.38], [-8.14, -3.8, 17.41], [-6.9, -5.22, 17.46], [-9.44, -2.25, 17.46], [-8.15, -0.68, 17.51], [-5.27, -9.8, 17.56], [-9.7, -5.22, 17.56], [-5.21, -6.7, 19.42], [-6.61, -5.14, 19.42], [-9.76, -2.29, 19.47], [-8.2, -1.0, 19.51], [-5.19, -9.5, 19.52], [-6.64, -2.29, 19.57], [-8.2, -3.64, 19.6], [-9.76, -5.12, 19.61], [-5.15, -9.79, 21.47], [-6.67, -5.34, 21.53], [-8.28, -0.68, 21.51], [-9.7, -5.42, 21.59], [-6.71, -1.96, 21.55], [-5.11, -6.67, 21.65], [-8.36, -3.76, 21.66], [-9.67, -2.22, 21.53], [-5.18, -9.64, 23.44], [-9.65, -5.03, 23.51], [-6.85, -2.25, 23.49], [-5.22, -6.9, 23.69], [-8.02, -3.69, 23.62], [-6.79, -5.11, 23.6], [-8.14, -0.75, 23.52], [-9.65, -2.27, 23.99], [-8.29, -3.64, 25.59], [-9.43, -5.21, 25.66], [-5.09, -6.85, 25.74], [-9.77, -2.19, 26.0], [-6.5, -5.42, 25.55], [-5.16, -9.49, 26.51], [-8.43, -0.79, 26.51], [-6.76, -2.51, 26.05], [-10.98, -4.5, 39.41], [-8.52, -6.89, 38.86], [-9.02, -4.45, 38.03], [-10.91, -6.28, 37.7], [-5.51, -9.84, 36.86], [-8.49, -6.87, 36.15], [-9.11, -4.47, 35.53], [-10.9, -6.26, 34.9], [-5.51, -9.85, 34.14], [-8.51, -6.86, 33.55], [-9.11, -4.46, 32.8], [-10.91, -6.26, 32.08], [-5.51, -9.84, 31.48], [-8.49, -6.87, 30.86], [-7.84, -9.19, 29.79], [-10.68, -6.23, 29.49], [-5.4, -9.83, 28.51], [-8.4, -7.06, 28.28], [-2.63, -2.11, 39.41], [-6.16, 1.47, 38.86], [-6.66, 3.91, 38.03], [-2.56, -3.89, 37.7], [-3.15, -1.48, 36.86], [-6.13, 1.49, 36.15], [-6.75, 3.89, 35.53], [-2.54, -3.87, 34.9], [-3.15, -1.49, 34.14], [-6.15, 1.5, 33.55], [-6.74, 3.9, 32.73], [-2.52, -3.88, 32.04], [-3.13, -1.5, 31.5], [-6.13, 1.51, 30.75], [-5.51, -0.91, 30.24], [-2.5, -3.94, 29.46], [-3.22, -1.5, 28.64], [-5.56, 0.54, 28.34], [-3.84, 2.66, 39.41], [-1.38, 0.28, 38.86], [-7.81, -9.23, 38.03], [-3.77, 0.88, 37.7], [-4.36, 3.3, 36.86], [-1.35, 0.3, 36.15], [-7.9, -9.25, 35.53], [-3.75, 0.9, 34.9], [-4.36, 3.29, 34.14], [-1.36, 0.31, 33.55], [-7.9, -9.24, 32.72], [-3.76, 0.89, 32.11], [-4.36, 3.28, 31.51], [-1.38, 0.32, 30.82], [-6.82, 3.87, 29.87], [-3.58, 1.0, 29.55], [-4.42, 3.27, 28.66], [-0.82, -0.15, 28.34], [-6.2, -5.7, 39.41], [-9.73, -2.11, 38.86], [-4.24, -5.64, 38.03], [-6.13, -7.48, 37.7], [-6.72, -5.06, 36.86], [-9.7, -2.09, 36.15], [-4.33, -5.67, 35.53], [-6.12, -7.46, 34.9], [-6.72, -5.07, 34.14], [-9.72, -2.08, 33.55], [-4.32, -5.66, 32.75], [-6.11, -7.44, 32.07], [-6.72, -5.04, 31.51], [-9.76, -2.05, 30.8], [-9.18, -4.53, 30.18], [-6.08, -7.45, 29.43], [-6.78, -5.07, 28.83], [-8.82, -2.98, 28.54], [-7.41, -0.92, 39.41], [-4.95, -3.31, 38.86], [-5.45, -0.87, 38.03], [-7.34, -2.7, 37.7], [-7.93, -0.28, 36.86], [-4.92, -3.29, 36.15], [-5.54, -0.89, 35.53], [-7.33, -2.68, 34.9], [-7.93, -0.29, 34.14], [-4.94, -3.28, 33.55], [-5.54, -0.89, 32.79], [-7.34, -2.67, 32.14], [-7.92, -0.34, 31.45], [-4.91, -3.3, 30.81], [-4.34, -5.68, 29.93], [-6.52, -2.54, 28.89], [-8.04, -0.44, 28.48], [-4.59, -3.76, 28.15]], "largest_force_eV_per_A": 0.065}, "notes_on_the_results": {"warnings": ["The joined cell has rearranged, moving an atom of O in Li₃TaO₄ by 1.3 Å and an atom of Si in TiSi₂ by 1.4 Å, and another search could end elsewhere.", "The crystals have begun to react or mix, and the values include that. These atoms have lost at least half of their shortest bonds to their own crystal, and are bonded to the other: 1 Li of Li₃TaO₄ (from O to Ti) and 1 O of Li₃TaO₄ (from Li to Ti)."]}, "run_times": ["structure search with the learned potential PET-MAD and D3 (330 atoms): 1,244 s on 16 vCPUs (AMD EPYC).", "r²SCAN+rVV10 potentials and edges of a bulk crystal in our DFT code (32 atoms): 25 s on 16 vCPUs (AMD EPYC).", "HSE06 band edges of a bulk crystal in our DFT code (32 atoms): 13 s on 60 vCPUs (AMD EPYC).", "r²SCAN+rVV10 relaxation of a slab in our DFT code, 5 runs (90 to 330 atoms): 168 to 2,892 s each on 16 vCPUs (AMD EPYC, Intel Xeon).", "r²SCAN+rVV10 single point of a slab in our DFT code, 2 runs (330 atoms): 363 to 542 s each on 60 vCPUs (Intel Xeon).", "r²SCAN+rVV10 single point of a slab in our DFT code, 3 runs (90 to 240 atoms): 91 to 606 s each on 16 vCPUs (AMD EPYC)."]}